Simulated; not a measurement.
{"formula": "Ba2GdRuO6", "space_group": "Fm-3m", "property": "orbital make-up of the electronic states", "method": {"name": "r²SCAN, with Löwdin's projections of the states", "program": "our DFT code", "known_error": "In our tests on 61 crystals, our DFT code and VASP agreed within 0.05 eV on a centre and 1 point on a share nine times in ten, but another choice of orbitals often changes a share by 10 to 60% of itself, and typically moves a centre by 0.1 eV, or by 0.3 for an early metal's d and 0.7 for a metal's p."}, "notes": ["Our DFT code projects the states on free atoms' orbitals, made orthogonal by Löwdin's method, and our own script averages over energy, so counts and shares are approximate.", "A shell's centre is the mean energy of the middle 80% of its filled states, over all its element's atoms, and its marks are the means around their 10% and 90% points. Its count includes its share of the bonds, so a formally empty shell has one too.", "What a shell has below the lowest energy that is counted, as in the 2s bands of N, O and F, is left out, so its count can be short.", "r²SCAN puts Gd's filled 4f states about 3 eV too high, and its empty ones too low.", "Energies are from the valence-band top, and states are counted down to −12 eV, or −17 for Ba 5p. A shell may have gaps between its marks, so its centre is a mean and needn't be a level. Weight in a distant band can pull a mark far out, and the centre too.", "The shares of the highest filled and the lowest empty state are means over any states that are degenerate with them. Those within 0.3 eV can differ, since a flatter band nearby can outweigh that state.", "The rest of the states lies in shells that aren't named, such as most elements' outer s, or in no orbital, as between the atoms. Most metals' empty p shells aren't projected on, so their neighbours' counts and shares take in part of that weight.", "The empty d shell of Ba is projected on for the shares, and not for the counts.", "The d shells of Ba and Gd are wide enough to take in part of the neighbours' states, so their weight in the filled states can be too high.", "These states are calculated without spin–orbit coupling, which would split Ba 5p and Gd 4f.", "The remaining notes are on the crystal's structure and ground state.", "r²SCAN can choose the wrong magnetic order, or give one to a crystal that really has none."], "caution": "The crystal's structure or ground state is in some doubt; see the notes after the results.", "structure": {"cell": {"a": 8.412}, "sites": [["Ba", "8c", 0.25, 0.25, 0.25], ["Gd", "4a", 0, 0, 0], ["Ru", "4b", 0.5, 0.5, 0.5], ["O", "24e", 0.2676, 0, 0]], "relaxed_in": "r²SCAN", "starting_structure": "a guess, made by putting other elements into another crystal's structure, and relaxing or resizing it with learned potentials"}, "values": {"filled_shells": {"Ba 5p": {"electrons_per_atom": 5.9, "centre_eV": -11.51, "lower_mark_eV": -11.7, "upper_mark_eV": -10.9}, "Gd 5d": {"electrons_per_atom": 1.4, "centre_eV": -3.21, "lower_mark_eV": -7.4, "upper_mark_eV": -1.3}, "Gd 4f": {"electrons_per_atom": 7.1, "centre_eV": -2.55, "lower_mark_eV": -3.1, "upper_mark_eV": -1.7}, "Ru 4d": {"electrons_per_atom": 5.5, "centre_eV": -4.17, "lower_mark_eV": -5.6, "upper_mark_eV": -0.3}, "O 2p": {"electrons_per_atom": 5.0, "centre_eV": -2.53, "lower_mark_eV": -5.0, "upper_mark_eV": -0.9}}, "shares_within_0.3_eV_of_the_valence_band_top_percent": {"O 2p": 54, "Ru 4d": 38, "Ba 5d": 3, "Gd 5d": 1, "Gd 4f": 1, "the rest": 3}, "shares_within_0.3_eV_of_the_conduction_band_bottom_percent": {"Ru 4d": 63, "O 2p": 19, "Gd 5d": 12, "Ba 5d": 4, "the rest": 2}, "shares_of_the_highest_filled_state_percent": {"O 2p": 56, "Ru 4d": 39, "Ba 5d": 3, "the rest": 2}, "shares_of_the_lowest_empty_state_percent": {"Ru 4d": 65, "Gd 5d": 15, "O 2p": 13, "Ba 5d": 5, "the rest": 2}}, "ground_state": {"method": "r²SCAN", "program": "our DFT code", "energy_above_hull_meV_per_atom": 0, "magnetic_order": "antiferromagnetic"}, "notes_on_the_results": {"notes": ["The highest energy at which Ba 5p holds most of the states is −11.31 eV, and the next band begins 5.40 eV above that.", "The remaining notes are on the crystal's structure and ground state.", "Without a U, the gap in r²SCAN of a compound with moments on an open d shell can be several times too narrow.", "The ground state leaves out spin–orbit coupling, which is strong on Ru, and can change or remove the moments, and with them the order and any gap."]}, "run_times": {"this_property": ["Our DFT code, r²SCAN single point with density of states, 2 runs (20 atoms, 100 k-points, 700-point k-mesh for the density of states, spin-polarised): 1.7 to 1.9 min each on 16 vCPUs (Intel Xeon).", "Of these, the runs added for the analysis of the shells (methods run: r²SCAN) used 27 vCPU-minutes.", "Of these, the runs added for the analysis of the band edges (methods run: r²SCAN) used 30 vCPU-minutes.", "A calculation may also rest on runs that weren't added for it."]}}